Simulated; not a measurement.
{"formula": "Fr2SbCl5", "space_group": "I4mm", "property": "orbital make-up of the electronic states", "method": {"name": "r²SCAN+rVV10, with Löwdin's projections of the states", "program": "our DFT code", "known_error": "In our tests on 61 crystals, our DFT code and VASP agreed within 0.05 eV on a centre and 1 point on a share nine times in ten, but another choice of orbitals often changes a share by 10 to 60% of itself, and typically moves a centre by 0.1 eV, or by 0.3 for an early metal's d and 0.7 for a metal's p."}, "notes": ["Our DFT code projects the states on free atoms' orbitals, made orthogonal by Löwdin's method, and our own script averages over energy, so counts and shares are approximate.", "A shell's centre is the mean energy of the middle 80% of its filled states, over all its element's atoms, and its marks are the means around their 10% and 90% points. Its count includes its share of the bonds, so a formally empty shell has one too.", "Energies are from the valence-band top, and states are counted down to −17 eV. A shell may have gaps between its marks, so its centre is a mean and needn't be a level. Weight in a distant band can pull a mark far out, and the centre too.", "The shares of the highest filled and the lowest empty state are means over any states that are degenerate with them. Those within 0.3 eV can differ, since a flatter band nearby can outweigh that state.", "The rest of the states lies in shells that aren't named, such as most elements' outer s, or in no orbital, as between the atoms. Most metals' empty p shells aren't projected on, so their neighbours' counts and shares take in part of that weight.", "These states are calculated without spin–orbit coupling, which would split Sb 5p.", "The remaining notes are on the crystal's structure and ground state.", "Nearly all the compounds of Fr from which the hull is built are copies of like elements' compounds, so a missing competing phase is likelier than usual.", "The gap of a halide in r²SCAN+rVV10 is typically 25 to 35% too narrow, by our tests."], "structure": {"cell": {"a": 7.753, "c": 9.483}, "sites": [["Fr", "4b", 0, 0.5, 0], ["Sb", "2a", 0, 0, 0.2369], ["Cl", "2a", 0, 0, 0.4884], ["Cl", "8c", 0.2391, 0.2391, 0.2517]], "relaxed_in": "r²SCAN+rVV10", "starting_structure": "a guess, made by putting other elements into another crystal's structure, with its cell estimated from like compounds, by learned potentials and a fit to DFT's volumes"}, "values": {"filled_shells": {"Sb 5s": {"electrons_per_atom": 1.8, "centre_eV": -7.22, "lower_mark_eV": -12.6, "upper_mark_eV": -0.2}, "Sb 5p": {"electrons_per_atom": 2.1, "centre_eV": null, "lower_mark_eV": null, "upper_mark_eV": -1.9}, "Cl 3p": {"electrons_per_atom": 5.5, "centre_eV": -1.88, "lower_mark_eV": -3.9, "upper_mark_eV": -1.0}}, "shares_within_0.3_eV_of_the_valence_band_top_percent": {"Cl 3p": 72, "Sb 5s": 18, "Sb 5p": 9, "the rest": 2}, "shares_within_0.3_eV_of_the_conduction_band_bottom_percent": {"Sb 5p": 51, "Cl 3p": 26, "Sb 5s": 5, "the rest": 18}, "shares_of_the_highest_filled_state_percent": {"Cl 3p": 72, "Sb 5s": 18, "Sb 5p": 9, "the rest": 1}, "shares_of_the_lowest_empty_state_percent": {"Sb 5p": 51, "Cl 3p": 25, "Sb 5s": 6, "the rest": 17}}, "ground_state": {"method": "r²SCAN+rVV10", "program": "our DFT code", "energy_above_hull_meV_per_atom": 21, "magnetic_order": "none"}, "notes_on_the_results": {"notes": ["Part of Sb 5p lies far down, among the s bands, which pull its lower mark down to −14.3 eV, and can pull its centre too, which comes out at −4.78 eV, so neither is given as a value."]}, "run_times": {"this_property": ["Our DFT code, r²SCAN+rVV10 single point with density of states (8 atoms, 5×5×5 k-mesh, 10×10×10 k-mesh for the density of states): 42 s on 16 vCPUs (Intel Xeon)."]}}